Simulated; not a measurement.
{"series": "Pairs of an interstitial Cu with a defect on a site of Al in α-Al2O3, at the charge 0", "what_changes": "the partner", "about": "These values are gathered from the members' own records, and the series may have further members that aren't given here. A pair of members is compared in the methods that have both. The methods disagree on it if two put it in opposite orders, each by more than any stated margin, and it's otherwise too close to tell if one is within that margin. Signs are counted likewise. A percentage is null where the mean size is within the margin. Agreement between methods doesn't show that they're right.", "quantities": [{"quantity": "the relaxation volume, in Å³", "methods_and_checks": ["Plane-wave PAW DFT, from supercells' stresses, with each method on its own lattice. Against measurements, and as a share of their mean size, HSE06 missed the volumes of 12 dopants in Si, Ge, GaAs and diamond by 20% on average, the pressure shifts of 16 levels in Si, Ge, GaAs and InP by 19%, and the traceless dipoles of 6 defects in Si and diamond by 26%, with every clear sign right. Most of those levels' shifts are largely the band's own. No other host was checked, and so no oxide or nitride."], "members": [{"member": "Ca on a site of Al", "HSE06": 22.2, "DD-r²SCAN": 21.6, "r²SCAN": 22.4}, {"member": "Mg on a site of Al", "HSE06": 13.5, "DD-r²SCAN": 13.0, "r²SCAN": 13.6}, {"member": "Zn on a site of Al", "HSE06": 16.0, "DD-r²SCAN": 15.3, "r²SCAN": 16.2}], "agreement": {"margin": 0.7, "all methods": {"on_each_member's_sign": {"agree": 3, "disagree": 0}, "on_each_pair's_order": {"agree": 3, "disagree": 0}}, "DD-r²SCAN against HSE06": {"on_each_member's_sign": {"agree": 3, "disagree": 0}, "on_each_pair's_order": {"agree": 3, "disagree": 0}, "mean_difference": -0.6, "mean_absolute_difference_as_percent_of_the_mean_size": 3.5, "mean_absolute_difference_in_changes_between_members_as_percent_of_their_mean_size": 2.3}, "r²SCAN against HSE06": {"on_each_member's_sign": {"agree": 3, "disagree": 0}, "on_each_pair's_order": {"agree": 3, "disagree": 0}, "mean_difference": 0.167, "mean_absolute_difference_as_percent_of_the_mean_size": 1.0, "mean_absolute_difference_in_changes_between_members_as_percent_of_their_mean_size": 1.1}}}]}